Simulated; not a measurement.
{"reaction": "Zr(N(CH3)2)4 + CH3 → Zr(CH3NCH2)(N(CH3)2)3 + CH4", "what": "Abstraction in the gas: CH3 takes H from C.", "about": "One reaction of two uncharged molecules in the gas. The first is a precursor for atomic layer or chemical vapour deposition, a fragment of one or the product of its earlier exchanges, and the other a co-reactant, etchant, by-product or radical that it may meet. Such reactions run where doses overlap, and are only analogues of those on a surface. The reaction was listed by rule, so the same pair may react faster in another way, and its molecules may never have been made. Each is taken as a monomer, though some, such as BH3 and many of Al's, dimerise. Formulas show which atoms are joined, and no multiple bonds.", "method": {"program": "PySCF 2.15.1, in Gaussian basis sets with density fitting. Elements beyond Kr have scalar-relativistic core potentials, and lighter ones no relativity.", "search": "The learned potential OrbMol-v2 searched each molecule's shapes, conformers and spins. It sought the path from random guesses with the bonds half made, and by drawing the free molecules together, and followed each saddle down on both sides. Isomers of one complex are taken to interconvert freely.", "structures": "The lowest few forms of each molecule and the lowest path's saddles were relaxed in ωB97X-D3(BJ), in def2-TZVP with def2-SVP on C and H. So were that path's intermediates, and the reactants' complex and the deepest one where the potential binds them by over 34 kJ/mol, in one whole spin. That functional also gave the harmonic vibrations (by finite differences), the dipoles, the Mayer bond orders and the Hirshfeld charges, whose free atoms are spherical, spin-restricted Hartree–Fock ones.", "energies": "Single points on those structures in def2-TZVPD, with no counterpoise correction. ωB97M-V is the main method, and each molecule has the spin that is lowest in it. Open shells are unrestricted, and so is a singlet saddle, pair's complex or molecule with a partly filled d shell, where ωB97X-D3(BJ) finds that lower. Those states were tested for stability only in that functional, from which the others start. The d⁰ molecules of Cr, Ru and Os were tested too, unless a doubt says otherwise, but are taken as open shells only where all four functionals prefer that by 8 kJ/mol or more, since exact exchange favours it. Other singlet molecules are restricted and untested. r²SCAN has no exact exchange, and usually puts barriers too low. Spin–orbit coupling is left out, but for the levels of free O, OH and halogen atoms, which are from separate first-order PBE0 runs in our DFT code.", "thermal_terms": "Ideal gases at 1 bar, of rigid rotors with unscaled harmonic vibrations, each in one conformer. The entropy of modes under about 100 cm⁻¹ is damped by Grimme's formula. All the methods share these terms.", "rates": "Transition-state theory from the free reactants over each saddle, with Eckart's tunnelling. That is in series with their meeting, as hard spheres 5 Å across, and with the products' parting, by detailed balance with such a meeting (or for a single product, with its falling apart at kT/h). They're forward rates, in the limit of high pressure, with any complex in a steady state. An error of 10 kJ/mol changes one eightfold at 300 °C. The shared entropies' error can be tenfold too, and isn't in the spread."}, "known_errors": ["Against measurements on small molecules, ωB97M-V missed three of our five marks. Its reaction enthalpies are off by 7 kJ/mol on average (8%) in 27 cases with no transition metal, which passed, and by 20 (24%) in 14 with one, which missed. Its 16 rates of abstraction are off threefold on average, which passed. Its 12 other rates are off twentyfold, and their changes between like cases by 106%, which missed. The worst are its only two of transition metals: Ti(NMe2)4 with NH3 is ten million times too slow, for no known reason, and Fe(CO)4 with H2, which changes spin, 20,000 times too fast. Its 20 activation energies are off by 7 kJ/mol (42%), which missed. In that order CCSD(T), which lacks that Ti case, is off by 6%, 16%, elevenfold, eightfold and 21%. Four more cases have no calculated rate. Nearly all the rates are of silanes and germanes, and none is of Mo, W, Ru, Rh or Ir, nor of an exchange between centres, a silylation, an addition to an oxo or a transfer of O.", "In 47 random cases with a rate, most of them small, a separate search from other random starts gave one over ten times higher in 1 (2%), by 300,000 times, and over ten times lower in 2.", "DFT refines only the potential's lowest saddle for a stage, unless that fails. "], "molecules": {"Zr(N(CH3)2)4": {"spin": "singlet", "reacting_bonds": ["C–H 1.10 Å, order 0.95"], "charges_e": ["Zr +0.67", "C -0.07"], "dipole_D": 0.02, "symmetry_number": 2}, "CH3": {"spin": "doublet", "dipole_D": 0.0, "symmetry_number": 6}, "Zr(CH3NCH2)(N(CH3)2)3": {"spin": "doublet", "charges_e": ["Zr +0.63"], "dipole_D": 0.55, "symmetry_number": 1}, "CH4": {"spin": "singlet", "reacting_bonds": ["C–H 1.10 Å, order 1.00"], "dipole_D": 0.0, "symmetry_number": 12}}, "reaction_enthalpy_at_298_K_kJ_mol": {"ωB97M-V": -73.8, "PW6B95-D3(BJ)": -82.5, "PBE0-D3(BJ)": -71.7, "r²SCAN-D4": -68.4, "range": "14.1 kJ/mol, 19% of their mean size", "signs": "agree"}, "of_which_zero_point_kJ_mol": 6.9, "reaction_entropy_at_298_K_J_mol_K": -7.5, "ωB97M-V_reaction_free_energy_at_1_bar_kJ_mol": {"100 °C": -71.4, "200 °C": -71.2, "300 °C": -71.0, "400 °C": -70.9}, "paths": [{"whole_spin": "doublet", "tries": 224, "path": "The lowest found. A lower one may exist.", "stages": [{"saddle_between": "the reactants' complex and the products' complex, by descents on the potential, whose saddle is like this one", "imaginary_mode_cm-1": "1467i", "enthalpy_over_the_free_reactants_at_298_K_kJ_mol": {"ωB97M-V": 32.5, "PW6B95-D3(BJ)": 19.6, "PBE0-D3(BJ)": 15.1, "r²SCAN-D4": 13.8, "range": "18.7 kJ/mol, 92% of their mean size", "signs": "agree"}, "of_which_zero_point_kJ_mol": -2.2, "entropy_at_298_K_J_mol_K": -125.9, "parting": ["C–H 1.27 Å, order 0.61"], "forming": ["C–H 1.47 Å, order 0.43"], "charge_on_the_first_reactants_atoms_e": 0.06, "spin_on_them": 0.45, "structure_Å": "Zr 0.00 0.00 0.00; C 0.61 0.92 3.00; H 0.00 0.03 3.23; H 1.59 0.81 3.51; H 0.10 1.79 3.45; N 0.77 1.06 1.57; C 1.55 2.22 1.19; H 2.58 2.17 1.58; H 1.10 3.17 1.55; H 1.62 2.30 0.09; C -1.81 2.21 -0.77; H -1.48 3.26 -0.91; H -2.82 2.11 -1.20; H -1.90 2.04 0.32; N -0.88 1.25 -1.35; C -0.69 1.43 -2.77; H 0.02 0.68 -3.16; H -1.64 1.31 -3.33; H -0.29 2.43 -3.02; C 2.95 -0.94 -0.78; H 3.36 -1.91 -0.43; H 3.22 -0.18 -0.03; H 3.47 -0.69 -1.72; N 1.52 -0.99 -0.95; C 1.08 -1.97 -1.92; H -0.02 -1.98 -2.00; H 1.39 -3.00 -1.64; H 1.48 -1.77 -2.93; C -0.88 -2.34 1.51; H 0.21 -2.24 1.64; H -1.34 -2.23 2.69; H -1.13 -3.38 1.21; N -1.43 -1.33 0.67; C -2.84 -1.48 0.39; H -3.18 -0.68 -0.28; H -3.44 -1.45 1.31; H -3.05 -2.45 -0.11; C -1.92 -1.99 4.02; H -1.06 -2.03 4.71; H -2.65 -2.79 4.16; H -2.37 -0.99 3.93"}], "lowest_complexes_found": [{"what": "the reactants' complex", "enthalpy_over_the_free_reactants_at_298_K_kJ_mol": {"ωB97M-V": -9.3, "PW6B95-D3(BJ)": -11.5, "PBE0-D3(BJ)": -9.3, "r²SCAN-D4": -7.9, "range": "3.6 kJ/mol, 38% of their mean size", "signs": "agree"}, "entropy_at_298_K_J_mol_K": -107.0, "parting": ["C–H 1.11 Å, order 0.92"], "forming": ["C–H 2.65 Å, order 0.03"], "charge_on_the_first_reactants_atoms_e": -0.02, "spin_on_them": 0.05}]}], "rates": {"°C": [100, 200, 300, 400], "log10_rate_constant_cm3_per_molecule_and_s": {"ωB97M-V": [-17.0, -16.1, -15.5, -15.1], "PW6B95-D3(BJ)": [-15.2, -14.8, -14.4, -14.1], "PBE0-D3(BJ)": [-14.6, -14.3, -14.0, -13.7], "r²SCAN-D4": [-14.5, -14.1, -13.9, -13.6], "range": [2.5, 2.0, 1.6, 1.5]}, "ωB97M-V_log10_chance_per_collision": [-7.7, -7.0, -6.4, -6.0], "ωB97M-V_limited_at_300_°C_by": "a saddle", "ωB97M-V_tunnelling_factor_at_the_highest_saddle": [4.5, 2.4, 1.8, 1.5]}, "run_times": ["search over shapes, conformers and spins, with the learned potential OrbMol-v2, 2 runs (36 to 37 atoms): 177 to 260 s each on 16 vCPUs (AMD EPYC).", "ωB97X-D3(BJ) relaxations and vibrations, and single points in four functionals, in PySCF, 2 runs (36 to 37 atoms): 5,723 to 8,471 s each on 16 vCPUs (AMD EPYC).", "search over shapes, conformers and spins, with the learned potential OrbMol-v2, 2 runs (4 to 5 atoms): 9 to 13 s each on 4 vCPUs (AMD EPYC, Intel Xeon).", "ωB97X-D3(BJ) relaxations and vibrations, and single points in four functionals, in PySCF, 2 runs (4 to 5 atoms): 15 to 17 s each on 4 vCPUs (AMD EPYC).", "search for a reaction's path, with the learned potential OrbMol-v2, 2 runs (41 atoms): 1,765 to 2,515 s each on 16 vCPUs (AMD EPYC).", "ωB97X-D3(BJ) saddle search and vibrations, and single points in four functionals, in PySCF (41 atoms): 11,072 s on 32 vCPUs (Intel Xeon).", "ωB97X-D3(BJ) relaxation of a complex, its vibrations, and single points in four functionals, in PySCF (41 atoms): 5,601 s on 32 vCPUs (AMD EPYC)."]}